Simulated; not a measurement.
{"series": "Core-level shifts of the host's atoms around a guest on a site of Si next to an interstitial H in SiGe, ordered as zinc blende (the real alloy is random)", "what_changes": "the guest and the charge, and with them at times the shape or the kind of site", "about": "These values are gathered from the members' own records, and the series may have further members that aren't given here. A pair of members is compared in the methods that have both. The methods disagree on it if two put it in opposite orders, each by more than any stated margin, and it's otherwise too close to tell if one is within that margin. Signs are counted likewise. A percentage is null where the mean size is within the margin. Agreement between methods doesn't show that they're right.", "quantities": [{"quantity": "the Ge 2p shift of the defect's own Ge, or else of the one whose bonds it changes most, or if our count of bonds finds none, of the one within 5.5 Å that has the largest initial-state shift, against its own site in the perfect crystal (or, if it's on none, the mean of the sites), in eV", "methods_and_checks": ["Each is a ΔSCF shift in VASP, with a whole core hole, on r²SCAN's structure in a cell of 216 sites, and is positive for a higher binding energy. A small v is a vacancy. This method missed its lab check: r²SCAN's shifts of hosts' atoms were a mean 56% off those measured for the same bonds at surfaces, at interfaces and in films, mostly too large at charged defects and too small at neutral ones, and its shifts of guests were 89% off. That of Si–H in silicon had the wrong sign, and no metal's line was checked. With one k-point, atoms that should be alike beside a deep defect in silicon can differ in their places and shifts, and the most shifted of them is the one given. This host's narrow gap probably gives it the same error."], "members": [{"member": "Ga_Si–H_i(0)", "note": "The Ge is on or near a site of its own, 2.4 Å from the nearest part of the defect, and has 3 Si at 2.38 to 2.39 Å and 1 Ga at 2.39 Å. Another Ge shifts the other way, by +0.39 eV in r²SCAN.", "r²SCAN": -0.26, "HSE06": -0.27, "PBEsol": -0.23}, {"member": "P_Si–H_i(0)", "note": "The Ge is on or near a site of its own, 2.4 Å from the nearest part of the defect, and has 1 P at 2.38 Å and 3 Si at 2.40 Å. Another Ge shifts the other way, by -0.57 eV in r²SCAN.", "r²SCAN": 0.22, "HSE06": 0.24, "PBEsol": 0.2}], "agreement": {"margin": 0.1, "all methods": {"on_each_member's_sign": {"agree": 2, "disagree": 0}, "on_each_pair's_order": {"agree": 1, "disagree": 0}}, "HSE06 against r²SCAN": {"on_each_member's_sign": {"agree": 2, "disagree": 0}, "on_each_pair's_order": {"agree": 1, "disagree": 0}, "mean_difference": 0.005, "mean_absolute_difference_as_percent_of_the_mean_size": 6.2, "mean_absolute_difference_in_changes_between_members_as_percent_of_their_mean_size": 6.2}, "PBEsol against r²SCAN": {"on_each_member's_sign": {"agree": 2, "disagree": 0}, "on_each_pair's_order": {"agree": 1, "disagree": 0}, "mean_difference": 0.005, "mean_absolute_difference_as_percent_of_the_mean_size": 10.4, "mean_absolute_difference_in_changes_between_members_as_percent_of_their_mean_size": 10.4}}}]}